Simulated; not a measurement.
{"series": "Ordered monolayers: R = undec-10-enyl; bare W(110); 3.54 molecules per nm²", "what_changes": "the head", "about": "These values are gathered from the members' own records, and the series may have further members that aren't given here. A pair of members is compared in the methods that have both. The methods disagree on it if two put it in opposite orders, each by more than any stated margin, and it's otherwise too close to tell if one is within that margin. Signs are counted likewise. A percentage is null where the mean size is within the margin. Agreement between methods doesn't show that they're right.", "quantities": [{"quantity": "the energy of the equation, per molecule, in eV", "methods_and_checks": ["Plane-wave PAW DFT in VASP 6.6.1, at 0 K with no vibrations. rev-vdW-DF2 relaxed the structures, and r²SCAN+rVV10, optB88-vdW and BEEF-vdW are single points on those. These calculations missed our marks against measured monolayers, as their changes of work function are off by 69 to 87%, mostly too negative, and their energies are unchecked. A second, harder search of 55 random layers found a packing over 0.1 eV lower for 3 of them, by up to 0.3 eV (16%). It moved their changes of work function, which depend strongly on the packing, by about 0.14 eV (12%) on average, and by up to 1.6 eV."], "members": [{"member": "R–COOH → RCOO* + ½ H₂", "note": "A carboxylate has bent over, and binds through its carbon too, with two single C–O bonds. Its dipole is unlike the upright form's.", "rev-vdW-DF2": -3.13, "r²SCAN+rVV10": -3.26, "optB88-vdW": -3.48, "BEEF-vdW": -2.36}, {"member": "R–PO(OH)₂ → RPO₃H* + ½ H₂", "rev-vdW-DF2": -3.5, "r²SCAN+rVV10": -3.71, "optB88-vdW": -3.95, "BEEF-vdW": -2.9}, {"member": "R–SH → RS* + ½ H₂", "rev-vdW-DF2": -3.32, "r²SCAN+rVV10": -3.47, "optB88-vdW": -3.57, "BEEF-vdW": -2.86}], "agreement": {"margin": 0.1, "all methods": {"on_each_member's_sign": {"agree": 3, "disagree": 0}, "on_each_pair's_order": {"agree": 1, "disagree": 0, "too_close_to_tell": 2}}, "r²SCAN+rVV10 against rev-vdW-DF2": {"on_each_member's_sign": {"agree": 3, "disagree": 0}, "on_each_pair's_order": {"agree": 3, "disagree": 0}, "mean_difference": -0.163, "mean_absolute_difference_as_percent_of_the_mean_size": 4.9, "mean_absolute_difference_in_changes_between_members_as_percent_of_their_mean_size": 21.6}, "optB88-vdW against rev-vdW-DF2": {"on_each_member's_sign": {"agree": 3, "disagree": 0}, "on_each_pair's_order": {"agree": 2, "disagree": 0, "too_close_to_tell": 1}, "mean_difference": -0.35, "mean_absolute_difference_as_percent_of_the_mean_size": 10.6, "mean_absolute_difference_in_changes_between_members_as_percent_of_their_mean_size": 54.1}, "BEEF-vdW against rev-vdW-DF2": {"on_each_member's_sign": {"agree": 3, "disagree": 0}, "on_each_pair's_order": {"agree": 2, "disagree": 0, "too_close_to_tell": 1}, "mean_difference": 0.61, "mean_absolute_difference_as_percent_of_the_mean_size": 18.4, "mean_absolute_difference_in_changes_between_members_as_percent_of_their_mean_size": 83.8}}}, {"quantity": "the change of work function, in eV", "methods_and_checks": ["Plane-wave PAW DFT in VASP 6.6.1, at 0 K with no vibrations. rev-vdW-DF2 relaxed the structures, and r²SCAN+rVV10, optB88-vdW and BEEF-vdW are single points on those. These calculations missed our marks against measured monolayers, as their changes of work function are off by 69 to 87%, mostly too negative, and their energies are unchecked. A second, harder search of 55 random layers found a packing over 0.1 eV lower for 3 of them, by up to 0.3 eV (16%). It moved their changes of work function, which depend strongly on the packing, by about 0.14 eV (12%) on average, and by up to 1.6 eV."], "members": [{"member": "R–COOH → RCOO* + ½ H₂", "note": "A carboxylate has bent over, and binds through its carbon too, with two single C–O bonds. Its dipole is unlike the upright form's.", "rev-vdW-DF2": -0.9, "r²SCAN+rVV10": -1.01, "optB88-vdW": -0.83, "BEEF-vdW": -0.78}, {"member": "R–PO(OH)₂ → RPO₃H* + ½ H₂", "rev-vdW-DF2": -1.99, "r²SCAN+rVV10": -2.12, "optB88-vdW": -1.96, "BEEF-vdW": -1.92}, {"member": "R–SH → RS* + ½ H₂", "rev-vdW-DF2": -1.56, "r²SCAN+rVV10": -1.65, "optB88-vdW": -1.53, "BEEF-vdW": -1.46}], "agreement": {"margin": 0.3, "all methods": {"on_each_member's_sign": {"agree": 3, "disagree": 0}, "on_each_pair's_order": {"agree": 3, "disagree": 0}}, "r²SCAN+rVV10 against rev-vdW-DF2": {"on_each_member's_sign": {"agree": 3, "disagree": 0}, "on_each_pair's_order": {"agree": 3, "disagree": 0}, "mean_difference": -0.11, "mean_absolute_difference_as_percent_of_the_mean_size": 7.4, "mean_absolute_difference_in_changes_between_members_as_percent_of_their_mean_size": 3.7}, "optB88-vdW against rev-vdW-DF2": {"on_each_member's_sign": {"agree": 3, "disagree": 0}, "on_each_pair's_order": {"agree": 3, "disagree": 0}, "mean_difference": 0.0433, "mean_absolute_difference_as_percent_of_the_mean_size": 2.9, "mean_absolute_difference_in_changes_between_members_as_percent_of_their_mean_size": 3.7}, "BEEF-vdW against rev-vdW-DF2": {"on_each_member's_sign": {"agree": 3, "disagree": 0}, "on_each_pair's_order": {"agree": 3, "disagree": 0}, "mean_difference": 0.0967, "mean_absolute_difference_as_percent_of_the_mean_size": 6.5, "mean_absolute_difference_in_changes_between_members_as_percent_of_their_mean_size": 4.6}}}]}